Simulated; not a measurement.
{"series": "Local modes of Ge_Y–Si_Y in bixbyite Y₂O₃, by charge", "what_changes": "the charge", "about": "These values are gathered from the members' own records, and the series may have further members that aren't given here. A pair of members is compared in the methods that have both. The methods disagree on it if two put it in opposite orders, each by more than any stated margin, and it's otherwise too close to tell if one is within that margin. Signs are counted likewise. A percentage is null where the mean size is within the margin. Agreement between methods doesn't show that they're right.", "quantities": [{"quantity": "the harmonic wavenumber of the highest local vibrational mode of the defect's light atoms and their neighbours, in cm⁻¹", "methods_and_checks": ["Plane-wave PAW DFT in VASP, by finite displacements, in cells of 64 to 224 sites. Each method relaxes the defect itself, on one fixed lattice. A mode counts as local only outside the host's phonon bands, so a defect with none may still vibrate faster than one whose mode lies in a gap between them. Another method's value is for the mode that is highest in r²SCAN, though it may not be that method's own highest. It's r²SCAN's value times their ratio, which may be from a smaller cell or fewer k-points. A small v is a vacancy. For modes of heavier atoms, r²SCAN passed a check against 45 measured lines in semiconductors, with none in an oxide. It found no mode for one. Its harmonic values of the rest were 2.0% off on average and 9% at worst, and its changes between defects in one host were 8% off, with the right sign in 269 of the 270 that were over 3%. HSE06 was about 2% off, and PBEsol and RPBE 3 to 4% too low."], "members": [{"member": "-2", "note": "In r²SCAN it lies 38% above the host's phonon bands. The light atom with the largest share is Si (40%), which is nearest to O at 1.65 Å and O at 1.69 Å.", "r²SCAN": 857.0, "HSE06": 868.0, "PBEsol": 820.0, "RPBE": 826.0}, {"member": "0", "note": "In r²SCAN it lies 38% above the host's phonon bands. The light atom with the largest share is Si (44%), which is nearest to O at 1.65 Å and O at 1.68 Å.", "r²SCAN": 852.0, "HSE06": 860.0, "PBEsol": 817.0, "RPBE": 822.0}, {"member": "+2", "note": "In r²SCAN it lies 34% above the host's phonon bands. The light atom with the largest share is Si (32%), which is nearest to O at 1.66 Å and O at 1.69 Å.", "r²SCAN": 831.0, "HSE06": 836.0, "PBEsol": 795.0, "RPBE": 807.0}], "agreement": {"margin": 10.0, "all methods": {"on_each_member's_sign": {"agree": 3, "disagree": 0}, "on_each_pair's_order": {"agree": 2, "disagree": 0, "too_close_to_tell": 1}}, "HSE06 against r²SCAN": {"on_each_member's_sign": {"agree": 3, "disagree": 0}, "on_each_pair's_order": {"agree": 2, "disagree": 0, "too_close_to_tell": 1}, "mean_difference": 8.0, "mean_absolute_difference_as_percent_of_the_mean_size": 0.9, "mean_absolute_difference_in_changes_between_members_as_percent_of_their_mean_size": 23.1}, "PBEsol against r²SCAN": {"on_each_member's_sign": {"agree": 3, "disagree": 0}, "on_each_pair's_order": {"agree": 2, "disagree": 0, "too_close_to_tell": 1}, "mean_difference": -36.0, "mean_absolute_difference_as_percent_of_the_mean_size": 4.3, "mean_absolute_difference_in_changes_between_members_as_percent_of_their_mean_size": 7.7}, "RPBE against r²SCAN": {"on_each_member's_sign": {"agree": 3, "disagree": 0}, "on_each_pair's_order": {"agree": 2, "disagree": 0, "too_close_to_tell": 1}, "mean_difference": -28.3, "mean_absolute_difference_as_percent_of_the_mean_size": 3.3, "mean_absolute_difference_in_changes_between_members_as_percent_of_their_mean_size": 26.9}}}]}